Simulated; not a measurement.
{"property": "nucleation of a metal on a surface: a small cluster, flat against heaped", "metal": "Ru", "atoms": 5, "substrate": "bare cubic TaN(100), distorted", "series": ["Ru clusters on bare cubic TaN(100), distorted, by the number of atoms", "Clusters of 5 atoms on bare cubic TaN(100), distorted, by the metal", "Clusters of 5 Ru atoms, by the substrate"], "slab": "The slab was cut from the bulk crystal, with 3 atomic layers. The lowest is held at the bulk's places. Its cell has 96 atoms. Real cubic TaN has vacancies. This perfect, thin slab distorts, which in r²SCAN+rVV10 lifts one top N in four and lowers the energy by about 0.17 eV for each top Ta. That pattern is this cell's, not a measured one, and another functional or an adsorbate can change it. ", "method": "Plane-wave PAW DFT, with a dipole correction, a 3×3 k-mesh and 0.15 eV of Gaussian smearing, from which the energies are extrapolated to none. PBEsol (cutoff 510 eV) chose the structures. r²SCAN+rVV10 (510 eV) and RPBE (510 eV) relaxed those again wherever they give a value, with no wider search. All are on r²SCAN+rVV10's lattice. In the DFT code each final energy had a search for lower electronic states with collinear spins, which doesn't try every magnetic order. There is no spin–orbit, zero-point or thermal term, and no vibrations were calculated. The free atom is in each method's lowest state, which needn't be the real atom's.", "search": "The learned potentials PET-MAD-S v1.6.0 and PET-OMat-S v1.0.0 (with D3) and a third one relaxed 510 random, grown and altered starts, and any that split or came within 4.3 Å of its periodic image was dropped. PBEsol at 450 eV on a 2×2 k-mesh shifted off Γ began to relax 24 of their low structures, and went on with 8, of which 2 had the full settings. A potential also chose some of the relaxations' steps, but every structure here ends on DFT's own forces (at most 0.06 eV/Å, or 0.08 in the other relaxed methods).", "definitions": "A cluster is heaped if an atom sits on top of others, or stands over 1.2 Å above one and clearly further from the slab, so an upright one counts. Any other is called flat, and can be tilted, puckered or even three-dimensional. Either may be a saddle. One under which a bond of the slab has parted counts apart, as reacted. Reactions, alloying and defects weren't searched for. But for their difference, the energies are of the lower of flat and heaped, and a positive binding is a gain.", "known_errors": "This method missed our own marks against measurements. In r²SCAN+rVV10, dimers' binding on metals had a median error of 47% (0.09 eV; always guessing the measured median gives 34%), too strong in 6 of 14, with the right sign in 10 of 11 changes over 0.1 eV. Lone atoms' binding, nearly all on metals, had a median error of 26% (0.53 eV; always guessing the measured median gives 15%), too strong in 21 of 26, with the right sign in 48 of 62 changes over 0.1 eV. Whether the flat cluster of six is the lower gave the observed wetting in 50 of 59 pairs, and wrongly said 'wets' in 9 and 'does not wet' in 0, while guessing that metals alone are wetted gets 50. No nitride, silica or passivated face was among these. A search of twice the effort from another seed, on 25 random pairs of this sort, ended over 0.1 eV lower for 8 of 129 structures and as much higher for 1 (by at most 1.2 eV, or 11% of that one's binding against free atoms). It found 6 forms that the first hadn't, and missed 3. With a denser mesh (and a metal one layer thicker) or a wider sheet, the binding per atom of 12 clusters of four against free atoms moved by at most 0.09 eV (2%). Heaped less flat moved by at most 0.11 eV (10% of its mean size), but for one case whose new search missed the lowest heap, by 2.0 eV.", "doubts": ["Some of these results are doubtful; see the notes after them."], "energies_eV": {"heaped less flat, for the whole cluster (positive if flat is lower)": {"PBEsol": -0.41}, "binding per atom, against lone adatoms": {"PBEsol": 0.71}, "binding of the last atom, against a lone adatom": {"PBEsol": 1.29}, "energy per atom over the bulk metal": {"PBEsol": 1.63}, "binding per atom, against free atoms": {"PBEsol": 6.13}, "binding against two clusters, of 3 and 2 atoms": {"PBEsol": 1.36}}, "changes_of_form": ["In r²SCAN+rVV10 the heaped cluster pulled atoms of this thin slab's middle layer off the held one, so its energy there isn't used.", "In RPBE the heaped cluster pulled atoms of this thin slab's middle layer off the held one, so its energy there isn't used."], "structures_in_PBEsol": {"surface_cell_ang": [[12.41, 0.0], [0.0, 12.41]], "flat": {"shape": "planar", "raised_atoms": 0, "distances_between_neighbours_ang": [2.44, 2.45, 2.6, 2.62, 2.65, 2.67], "each_atom's_nearest_in_the_slab_ang": ["Ta 2.59, Ta 2.61, N 2.79", "N 2.07", "Ta 2.58, Ta 2.61, N 2.89, N 2.96", "N 2.08", "N 1.96"], "heights_over_the_clean_slab's_highest_atom_but_H_ang": [1.97, 1.62, 2.05, 1.67, 1.48], "largest_move_of_a_slab_atom_but_H_ang": 0.39, "bader_charge_e": -1.46, "atoms'_Hirshfeld_moments_muB": [0.0, 0.0, 0.0, 0.0, 0.0], "moment_of_the_cell_muB": 0.0, "work_function_eV": 4.06, "binding_within_the_cluster_lifted_off_and_frozen_eV": 14.46, "binding_of_that_frozen_cluster_to_the_slab_eV": 15.8, "distance_to_its_periodic_image_ang": 7.6, "atoms_from_its_middle_ang": ["Ru -0.01 0.48 0.21", "Ru -2.32 -0.70 -0.14", "Ru 0.00 -1.96 0.29", "Ru 2.29 -0.70 -0.09", "Ru 0.03 2.88 -0.28"], "nearest_slab_atoms_ang": ["N 0.01 2.41 -2.18", "N -3.16 -0.71 -2.03", "N 3.21 -0.70 -1.95", "Ta 1.50 -2.25 -1.82", "Ta -1.44 -2.26 -1.83", "Ta -1.49 0.86 -1.88", "Ta 1.54 0.87 -1.86", "Ta 1.61 4.04 -2.03", "Ta -1.56 4.03 -2.05", "N 0.03 -0.71 -2.31", "N 0.01 -3.86 -1.97", "N 0.02 5.54 -1.78"]}, "heaped": {"shape": "three-dimensional", "raised_atoms": 1, "distances_between_neighbours_ang": [2.46, 2.49, 2.49, 2.5, 2.53, 2.57, 2.66, 2.75], "each_atom's_nearest_in_the_slab_ang": ["N 2.00", "N 2.01", "Ta 3.48", "N 2.02", "N 2.01"], "heights_over_the_clean_slab's_highest_atom_but_H_ang": [1.51, 1.56, 3.18, 1.53, 1.51], "largest_move_of_a_slab_atom_but_H_ang": 0.43, "bader_charge_e": -0.99, "atoms'_Hirshfeld_moments_muB": [0.0, 0.0, 0.0, 0.0, 0.0], "moment_of_the_cell_muB": 0.0, "work_function_eV": 3.97, "binding_within_the_cluster_lifted_off_and_frozen_eV": 17.34, "binding_of_that_frozen_cluster_to_the_slab_eV": 13.33, "distance_to_its_periodic_image_ang": 9.7, "atoms_from_its_middle_ang": ["Ru -1.36 1.29 -0.35", "Ru -1.31 -1.28 -0.29", "Ru 0.04 0.08 1.32", "Ru 1.22 -1.37 -0.33", "Ru 1.40 1.28 -0.35"], "nearest_slab_atoms_ang": ["N -1.47 1.74 -2.29", "N -1.56 -1.45 -2.29", "N 1.62 1.77 -2.29", "N 1.74 -1.45 -2.28", "Ta 0.06 0.08 -2.16", "Ta 0.05 -3.02 -2.04", "Ta -3.09 0.17 -2.06", "Ta 3.25 0.20 -2.13", "Ta -3.02 -3.00 -2.17", "Ta 0.04 3.35 -2.18", "Ta -3.02 3.22 -2.18", "Ta 3.21 -3.02 -2.20", "Ta 3.24 3.18 -2.18"]}}, "lone_adatom": {"binding_against_the_free_atom_eV": {"PBEsol": 5.42, "r²SCAN+rVV10": 4.48, "RPBE": 3.95}, "in_PBEsol": {"each_atom's_nearest_in_the_slab_ang": ["N 1.94"], "heights_over_the_clean_slab's_highest_atom_but_H_ang": [1.36], "largest_move_of_a_slab_atom_but_H_ang": 0.31, "bader_charge_e": -0.41, "atoms'_Hirshfeld_moments_muB": [0.0], "moment_of_the_cell_muB": 0.0, "work_function_eV": 3.42}}, "free_atom's_unpaired_electrons": {"PBEsol": 4.0, "r²SCAN+rVV10": 4.0, "RPBE": 4.0}, "bulk_metal_cohesive_energy_eV": {"PBEsol": 7.77, "r²SCAN+rVV10": 6.67, "RPBE": 5.98}, "clean_slab_in_PBEsol": {"work_function_eV": 3.39}, "other_runs": "Those of the lone adatom, the clean slab and the other references are in this pair's record of two atoms, and each smaller cluster's in its own.", "notes_on_the_results": {"doubts": ["With 1 Ru a reacted structure lies lower in PBEsol, so the intact ones that the energies use are only metastable.", "The program questioned the state or energy of the flat cluster of 4 in r²SCAN+rVV10 (unconfirmed_state) and the heaped cluster in RPBE (unconfirmed_state).", "The clean slab is magnetic in r²SCAN+rVV10, which may be an artefact, and the energies there include whatever of that magnetism the metal quenches."]}, "run_times": ["relaxations with a learned potential, and not DFT, 5 runs (101 atoms): 1 to 31 s each on one shared H100.", "search for a cluster's structures on the learned potential PET-MAD-S v1.6.0 (101 atoms): 423 s on 8 vCPUs (Intel Xeon).", "search for a cluster's structures on the learned potential PET-OMat-S v1.0.0 (101 atoms): 512 s on 8 vCPUs (AMD EPYC).", "PBEsol points of a first look at a cluster, in the DFT code, 9 runs (101 atoms): 135 to 293 s each on 16 vCPUs (AMD EPYC).", "PBEsol points of a first look at a cluster (first steps chosen on PET-MAD-S v1.6.0, corrected to them), in the DFT code, 6 runs (101 atoms): 171 to 282 s each on 16 vCPUs (AMD EPYC).", "PBEsol points of a first look at a cluster (first steps chosen on PET-OMat-S v1.0.0, corrected to them), in the DFT code, 9 runs (101 atoms): 211 to 335 s each on 16 vCPUs (AMD EPYC).", "PBEsol points that relax a cluster (first steps chosen on PET-MAD-S v1.6.0, corrected to them), in the DFT code, 2 runs (101 atoms): 319 to 428 s each on 8 vCPUs (AMD EPYC).", "PBEsol points that relax a cluster, in the DFT code, 3 runs (101 atoms): 150 to 374 s each on 8 vCPUs (AMD EPYC).", "PBEsol points that relax a cluster (first steps chosen on PET-OMat-S v1.0.0, corrected to them), in the DFT code, 2 runs (101 atoms): 868 to 1,390 s each on 16 vCPUs (AMD EPYC).", "PBEsol points that relax a cluster (first steps chosen on PET-OMat-S v1.0.0, corrected to them), in the DFT code (101 atoms): 174 s on 8 vCPUs (AMD EPYC).", "PBEsol points that relax a cluster, with the search for lower states, in the DFT code (101 atoms): 603 s on 32 vCPUs (AMD EPYC).", "PBEsol points that relax a cluster, with the search for lower states (first steps chosen on PET-OMat-S v1.0.0, corrected to them), in the DFT code (101 atoms): 671 s on 32 vCPUs (AMD EPYC).", "r²SCAN+rVV10 points that relax a cluster, with the search for lower states, in the DFT code, 3 runs (101 atoms): 1,821 to 4,838 s each on 32 vCPUs (AMD EPYC).", "RPBE points that relax a cluster, with the search for lower states, in the DFT code, 2 runs (101 atoms): 1,750 to 3,304 s each on 32 vCPUs (AMD EPYC, Intel Xeon).", "PBEsol single points of a cluster lifted off its slab, with the search for lower states, in the DFT code, 2 runs (5 atoms): 77 to 122 s each on 8 vCPUs (AMD EPYC).", "r²SCAN+rVV10 points that relax a cluster, with the search for lower states (first steps chosen on PET-OMat-S v1.0.0, corrected to them), in the DFT code (101 atoms): 5,104 s on 32 vCPUs (AMD EPYC).", "RPBE points that relax a cluster, with the search for lower states (first steps chosen on PET-OMat-S v1.0.0, corrected to them), in the DFT code (101 atoms): 2,890 s on 32 vCPUs (AMD EPYC)."]}